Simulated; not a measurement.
{"material": "F-43m ZnS(110) on C2/c V₂Se₉(110)", "family": "junctions of semiconductors and insulators", "design": {"substrate": "V2Se9", "film": "ZnS", "fit": 1}, "method": "One abrupt interface between two stoichiometric slabs in vacuum, at 0 K, with the film strained to the substrate. Indices are on the axes of each space group's standard setting. Each crystal was relaxed beforehand in r²SCAN+rVV10 in VASP. The learned potential PET-MAD ranked its faces and endings, and with D3 chose the arrangement, and but for magnetic metals and some other magnets set the film's thinning and inner displacements and each slab's far face, which DFT holds as they are. r²SCAN+rVV10 in our DFT code (PAW, 480 eV, dipole correction) relaxed up to 6 Å on each side of the interface, and the same atoms of each slab alone, for up to three pairs of endings. The values are those of the pair with the highest work of separation less the cost of its two cuts, which is the potential's less what the bare slabs gain in DFT. Band edges are those of the unstrained bulk crystals in HSE06, plus any spin–orbit shift from r²SCAN in VASP, lined up by the atoms' potentials in each slab's middle, and followed to the interface along any field there.", "check_against_measurements": {"summary": "The valence offsets were compared with published measurements on 103 pairs, whatever face was measured, and the conduction offsets on 40, many of them derived from measured gaps. They were 0.91 and 0.93 eV off (root mean square). Half of the valence offsets were within 0.38 eV, but 19 missed by over 1 eV, and the worst by 3.9 eV. Sorted afterwards, those with a face that is said to be made neutral by a partly filled plane, or with a warning of a field, did no better than predicting no change, and those with a gap of over 6 eV were about 1.2 eV off. The work and the dipole are unchecked. About a fifth of the library was added after this comparison: most of its magnets, ordered alloys and semimetals, every crystal of over 24 atoms, and those with Pr, Nd or a noble gas.", "properties": {"valence offset": {"bar": "missed, with a mean error in a change of 0.92 eV, against a bar of 0.35 and 1.76 for predicting no change", "least_change_taken_as_resolved": "0.95 eV"}, "conduction offset": {"bar": "missed, with a mean error in a change of 0.70 eV, against a bar of 0.35 and 1.42 for predicting no change", "least_change_taken_as_resolved": "0.95 eV"}}}, "known_limit": "Our DFT code often warns that a k-mesh, which is shifted off Γ, lacks the crystal's symmetry. For 107 bulk crystals with that warning, the HSE06 gaps were within 0.1 eV of VASP's. Its effect on the slabs is untested.", "warnings": ["Nothing tests how far the two crystals would react in time, or whether this interface could be grown. Other faces, endings or oxygen contents can give very different values."], "caution": "Some of these results are doubtful; see the notes after them.", "substrate": {"formula": "V2Se9", "space_group": "C2/c", "lattice_lengths_A": [10.542, 12.554, 8.15], "face": "(110)", "cells_in_the_ending": 1, "outer_planes_before_relaxing": "Se, Se at 0.7 Å, VSe at 1.1 Å, Se₄ at 2.4 Å (the cut goes through a plane of Se₂, and leaves it partly filled, with Se)", "on_the_relaxed_bare_face": "each element's outermost atom lies at a depth of 0.0 Å for Se and 1.8 Å for V", "hse06_gap_eV": 1.53, "r2scan_rvv10_gap_without_spin_orbit_coupling_eV": 0.8, "spin_orbit_coupling_included": true, "bare_ionisation_energy_eV": 5.71, "bare_electron_affinity_eV": 4.18}, "film": {"formula": "ZnS", "space_group": "F-43m", "lattice_lengths_A": [5.37, 5.37, 5.37], "face": "(110)", "cells_in_the_ending": 1, "outer_planes_before_relaxing": "ZnS, ZnS at 1.9 Å", "on_the_relaxed_bare_face": "each element's outermost atom lies at a depth of 0.0 Å for S and 0.5 Å for Zn", "note": "The lattice lengths are the unstrained crystal's, and the bare levels the strained film's.", "hse06_gap_eV": 3.4, "r2scan_rvv10_gap_without_spin_orbit_coupling_eV": 2.7, "spin_orbit_coupling_included": true, "bare_ionisation_energy_eV": 6.75, "bare_electron_affinity_eV": 3.35}, "fit": "6 cells of ZnS(110) on 2 of V₂Se₉(110), with [001] along [1-12], in 133.3 Å² and 252 atoms; the film is strained by +4.9% and +3.8% in the plane and −2.6% along its normal", "values": {"valence_offset_eV": -0.63, "conduction_offset_eV": 1.24, "work_of_separation_J_per_m2": 0.34, "shortest_distance_across_A": 2.41, "interface_dipole_eV": 0.41, "alignment": "straddling (type I), with the lower conduction edge in V₂Se₉ and the higher valence edge in V₂Se₉"}, "standard_errors": {}, "definitions": {"valence_offset_eV": "The film's valence edge less the substrate's.", "conduction_offset_eV": "The film's conduction edge less the substrate's.", "work_of_separation_J_per_m2": "The energy to part the interface into two relaxed slabs, with the film still strained.", "shortest_distance_across_A": "The shortest distance between an atom of the substrate and one of the film.", "interface_dipole_eV": "How far joining raises the film's levels against the substrate's, from where a common vacuum level puts them."}, "search": ["the learned potential PET-MAD, with D3's dispersion, relaxed 32 placings, and has a work of separation of 0.40 J/m² for this one", "V₂Se₉ ends, before relaxing and in one cell of its face, in Se, Se at 0.7 Å, VSe at 1.1 Å, Se₄ at 2.4 Å (the cut goes through a plane of Se₂, and leaves it partly filled, with Se)", "ZnS ends, before relaxing and in one cell of its face, in ZnS, ZnS at 1.9 Å"], "other_endings": [], "bonding": "shortest distance across 2.41 Å (Zn–Se, the film's atom first); contacts within 1.17 times their covalent radii and 0.7 Å of both atoms' shortest: Zn–Se 2.3 per nm² at 2.41–2.70 Å, S–V 1.5 per nm² at 2.54–2.81 Å", "structure": {"cell_A": [[7.595, 8.178, 0.0], [-8.705, 8.178, 0.0], [0.0, 0.0, 56.0]], "symbols": "Se Se V Se Se Se Se Se V Se Se Se Se V Se Se Se Se Se V Se Se Se Se V Se Se Se Se Se V Se Se Se Se V Se Se Se Se Se V Se Se Se Se V Se Se Se Se Se V Se Se Se Se V Se Se Se Se Se V Se Se Se Se V Se Se Se Se Se V Se Se Se Se V Se Se Se Se Se V Se Se Se Se V Se Se Se Se Se V Se Se Se Se V Se Se Se Se Se V Se Se Se Se V Se Se Se Se Se V Se Se Se Se V Se Se Se Se Se V Se Se Zn S Zn S Zn S Zn S Zn S Zn S Zn S Zn S Zn S Zn S Zn S Zn S Zn S Zn S Zn S Zn S Zn S Zn S Zn S Zn S Zn S Zn S Zn S Zn S Zn S Zn S Zn S Zn S Zn S Zn S Zn S Zn S Zn S Zn S Zn S Zn S Zn S Zn S Zn S Zn S Zn S Zn S Zn S Zn S Zn S Zn S Zn S Zn S Zn S Zn S Zn S Zn S Zn S Zn S Zn S Zn S Zn S Zn S Zn S Zn S", "substrate_atoms": 132, "positions_from_the_learned_potential_A": [[5.01, 5.8, 7.1], [-5.6, 11.34, 7.94], [-3.28, 12.27, 8.76], [-1.68, 13.99, 8.2], [1.71, 4.21, 9.51], [-3.16, 9.85, 9.09], [2.64, 7.87, 9.68], [-7.53, 8.99, 9.65], [-5.54, 10.36, 10.28], [-1.34, 11.2, 9.9], [-4.29, 12.8, 10.71], [0.35, 6.11, 11.77], [6.15, 7.09, 11.78], [-6.56, 8.38, 11.89], [-4.46, 9.69, 12.43], [2.25, 2.63, 12.58], [-0.86, 8.91, 12.73], [2.79, 6.32, 12.74], [-2.39, 12.47, 13.9], [-1.39, 14.79, 14.01], [1.61, 7.54, 14.37], [0.14, 4.53, 15.06], [5.24, 7.46, 15.15], [3.77, 4.44, 15.84], [-2.49, 13.55, 16.2], [-1.49, 15.86, 16.3], [2.58, 5.66, 17.47], [-2.46, 11.25, 17.47], [-5.01, 9.33, 17.67], [1.72, 2.32, 17.69], [-4.91, 11.78, 18.32], [-1.28, 13.08, 18.38], [5.0, 5.89, 18.44], [0.93, 7.55, 19.82], [-1.49, 8.54, 19.87], [-6.01, 9.84, 19.93], [-3.94, 11.12, 20.56], [2.79, 4.11, 20.58], [0.25, 2.19, 20.78], [3.35, 7.78, 20.79], [-1.84, 13.93, 21.95], [-0.28, 8.07, 22.06], [-5.98, 9.0, 22.42], [0.69, 5.98, 23.1], [-2.35, 8.91, 23.2], [4.32, 5.9, 23.88], [-1.94, 15.01, 24.25], [0.18, 0.96, 24.35], [3.15, 7.17, 25.46], [-1.94, 12.73, 25.54], [-4.46, 10.83, 25.71], [2.26, 3.81, 25.74], [4.33, 5.1, 26.36], [-0.21, 6.31, 26.46], [5.57, 7.35, 26.43], [-6.64, 9.05, 27.73], [-1.23, 10.56, 28.4], [-5.5, 11.37, 27.96], [-3.45, 12.63, 28.66], [3.29, 5.66, 28.57], [0.79, 3.74, 28.81], [-4.46, 9.22, 28.86], [6.45, 7.96, 29.86], [0.6, 1.39, 29.72], [-5.67, 10.43, 30.45], [0.55, 6.69, 30.18], [-3.14, 5.8, 7.1], [2.55, 11.34, 7.94], [-2.72, 4.1, 8.76], [-1.12, 5.81, 8.2], [1.16, 12.38, 9.51], [4.99, 9.85, 9.09], [-5.51, 7.87, 9.68], [0.62, 8.99, 9.65], [2.61, 10.36, 10.28], [-0.78, 3.02, 9.9], [-3.74, 4.62, 10.71], [-0.2, 14.29, 11.77], [-2.0, 7.09, 11.78], [1.58, 8.38, 11.89], [3.69, 9.69, 12.43], [1.7, 10.81, 12.58], [-0.31, 0.73, 12.73], [-5.36, 6.32, 12.74], [-1.84, 4.3, 13.9], [-0.84, 6.61, 14.01], [-6.54, 7.54, 14.37], [-0.42, 12.7, 15.06], [-2.91, 7.46, 15.15], [-4.38, 4.44, 15.84], [-1.94, 5.37, 16.2], [-0.93, 7.68, 16.3], [-5.57, 5.66, 17.47], [-1.91, 3.07, 17.47], [3.14, 9.33, 17.67], [1.17, 10.5, 17.69], [3.24, 11.78, 18.32], [-0.73, 4.9, 18.38], [-3.15, 5.89, 18.44], [-7.22, 7.55, 19.82], [6.66, 8.54, 19.87], [2.14, 9.84, 19.93], [4.21, 11.12, 20.56], [2.24, 12.29, 20.58], [-0.31, 10.37, 20.78], [-4.8, 7.78, 20.79], [-1.28, 5.75, 21.95], [-8.43, 8.07, 22.06], [2.17, 9.0, 22.42], [0.14, 14.16, 23.1], [5.8, 8.91, 23.2], [-3.83, 5.9, 23.88], [-1.38, 6.83, 24.25], [-0.38, 9.14, 24.35], [-4.98, 7.16, 25.5], [-1.4, 4.55, 25.45], [3.5, 10.86, 25.59], [1.57, 12.05, 25.93], [-3.83, 5.06, 26.36], [-0.76, 14.53, 26.48], [-2.59, 7.33, 26.48], [1.4, 8.87, 27.58], [-0.65, 2.17, 27.83], [2.74, 11.23, 27.98], [-2.77, 4.32, 28.52], [-4.71, 5.52, 28.71], [0.51, 11.73, 29.39], [4.14, 9.15, 28.41], [-1.42, 7.94, 30.28], [0.53, 9.27, 29.67], [2.96, 9.98, 30.24], [-0.14, 15.25, 30.3], [-4.34, 8.95, 48.39], [-5.1, 11.04, 48.9], [-5.04, 5.26, 47.06], [-5.58, 7.6, 47.0], [-4.6, 8.66, 45.12], [-2.23, 8.29, 45.16], [-4.16, 12.06, 43.3], [-5.59, 7.59, 43.3], [-4.6, 8.66, 41.45], [-5.14, 11.0, 41.45], [-5.05, 5.25, 39.6], [-5.59, 7.59, 39.6], [-4.6, 8.66, 37.75], [-2.24, 8.27, 37.75], [-5.07, 5.28, 35.93], [-5.61, 7.61, 35.94], [-4.52, 8.66, 34.14], [-2.21, 8.24, 34.14], [-4.68, 5.44, 32.7], [-5.3, 7.57, 32.29], [-0.54, 13.04, 48.39], [-1.3, 15.13, 48.9], [-1.24, 9.35, 47.06], [-1.79, 11.68, 47.0], [-0.8, 12.75, 45.12], [1.57, 12.37, 45.16], [-7.95, 7.98, 43.3], [-1.79, 11.68, 43.3], [-0.81, 12.75, 41.45], [-1.34, 15.09, 41.45], [-1.26, 9.34, 39.6], [-1.79, 11.68, 39.6], [-0.81, 12.75, 37.75], [1.56, 12.36, 37.75], [-1.2, 9.35, 35.94], [-1.78, 11.68, 35.9], [-0.88, 12.7, 33.95], [1.54, 12.41, 34.05], [-1.32, 9.47, 32.42], [-1.89, 11.7, 32.12], [1.47, 3.5, 48.39], [0.7, 5.59, 48.9], [-7.94, 7.98, 47.06], [0.22, 2.14, 47.0], [1.21, 3.21, 45.12], [-5.13, 11.01, 45.16], [1.65, 6.61, 43.3], [0.21, 2.14, 43.3], [1.2, 3.2, 41.45], [0.66, 5.55, 41.45], [-7.95, 7.98, 39.6], [0.21, 2.14, 39.6], [1.2, 3.2, 37.75], [-5.14, 11.0, 37.75], [-7.98, 7.98, 35.91], [0.22, 2.16, 35.84], [1.25, 3.24, 33.99], [-5.14, 10.99, 34.08], [-7.6, 7.92, 32.55], [0.26, 2.04, 32.12], [5.26, 7.59, 48.39], [4.5, 9.68, 48.9], [-4.15, 12.07, 47.06], [4.02, 6.23, 47.0], [5.0, 7.3, 45.12], [-1.33, 15.1, 45.16], [-2.15, 2.52, 43.3], [4.01, 6.23, 43.3], [5.0, 7.29, 41.45], [4.46, 9.64, 41.45], [-4.16, 12.06, 39.6], [4.01, 6.23, 39.6], [5.0, 7.29, 37.75], [-1.34, 15.09, 37.75], [-4.14, 12.08, 35.93], [4.03, 6.24, 35.89], [4.96, 7.26, 33.94], [-1.36, 15.06, 34.07], [-4.04, 12.33, 32.54], [3.93, 6.28, 32.12], [-1.44, 6.22, 48.39], [-2.2, 8.32, 48.9], [-2.14, 2.53, 47.06], [-2.68, 4.87, 47.0], [-1.7, 5.94, 45.12], [0.67, 5.56, 45.16], [-1.26, 9.34, 43.3], [-2.69, 4.87, 43.3], [-1.7, 5.93, 41.45], [-2.24, 8.27, 41.45], [-2.15, 2.52, 39.6], [-2.69, 4.87, 39.6], [-1.7, 5.93, 37.75], [0.66, 5.55, 37.75], [-2.15, 2.53, 35.92], [-2.7, 4.87, 35.9], [-1.67, 5.9, 34.01], [0.67, 5.55, 34.05], [-1.92, 2.72, 32.59], [-2.56, 4.84, 32.13], [2.36, 10.31, 48.39], [1.6, 12.4, 48.9], [1.66, 6.62, 47.06], [1.12, 8.96, 47.0], [2.1, 10.03, 45.12], [4.47, 9.65, 45.16], [-5.05, 5.25, 43.3], [1.11, 8.96, 43.3], [2.09, 10.02, 41.45], [1.56, 12.36, 41.45], [1.65, 6.61, 39.6], [1.11, 8.96, 39.6], [2.09, 10.02, 37.75], [4.46, 9.64, 37.75], [1.67, 6.6, 35.91], [1.15, 8.96, 35.88], [2.13, 10.14, 34.06], [4.46, 9.62, 34.04], [1.67, 6.83, 32.37], [0.97, 9.15, 32.32]], "relaxed_positions_A": [[5.01, 5.8, 7.1], [-5.6, 11.34, 7.94], [-3.28, 12.27, 8.76], [-1.68, 13.99, 8.2], [1.71, 4.21, 9.51], [-3.16, 9.85, 9.09], [2.64, 7.87, 9.68], [-7.53, 8.99, 9.65], [-5.54, 10.36, 10.28], [-1.34, 11.2, 9.9], [-4.29, 12.8, 10.71], [0.35, 6.11, 11.77], [6.15, 7.09, 11.78], [-6.56, 8.38, 11.89], [-4.46, 9.69, 12.43], [2.25, 2.63, 12.58], [-0.86, 8.91, 12.73], [2.79, 6.32, 12.74], [-2.39, 12.47, 13.9], [-1.39, 14.79, 14.01], [1.61, 7.54, 14.37], [0.14, 4.53, 15.06], [5.24, 7.46, 15.15], [3.77, 4.44, 15.84], [-2.49, 13.55, 16.2], [-1.49, 15.86, 16.3], [2.58, 5.66, 17.47], [-2.46, 11.25, 17.47], [-5.01, 9.33, 17.67], [1.72, 2.32, 17.69], [-4.91, 11.78, 18.32], [-1.28, 13.08, 18.38], [5.0, 5.89, 18.44], [0.93, 7.55, 19.82], [-1.49, 8.54, 19.87], [-6.01, 9.84, 19.93], [-3.94, 11.12, 20.56], [2.79, 4.11, 20.58], [0.25, 2.19, 20.78], [3.35, 7.78, 20.79], [-1.84, 13.93, 21.95], [-0.28, 8.07, 22.06], [-5.98, 9.0, 22.42], [0.69, 5.98, 23.1], [-2.35, 8.91, 23.2], [4.32, 5.9, 23.88], [-1.94, 15.01, 24.25], [0.18, 0.96, 24.35], [3.15, 7.17, 25.47], [-1.94, 12.72, 25.55], [-4.49, 10.86, 25.76], [2.23, 3.85, 25.77], [4.32, 5.12, 26.38], [-0.21, 6.32, 26.44], [5.57, 7.37, 26.42], [-6.58, 9.05, 27.76], [-1.27, 10.59, 28.54], [-5.5, 11.41, 28.01], [-3.46, 12.69, 28.69], [3.29, 5.72, 28.56], [0.82, 3.78, 28.93], [-4.38, 9.32, 28.87], [6.62, 7.88, 29.74], [0.69, 1.41, 29.73], [-5.55, 10.51, 30.5], [0.66, 6.76, 30.15], [-3.14, 5.8, 7.1], [2.55, 11.34, 7.94], [-2.72, 4.1, 8.76], [-1.12, 5.81, 8.2], [1.16, 12.38, 9.51], [4.99, 9.85, 9.09], [-5.51, 7.87, 9.68], [0.62, 8.99, 9.65], [2.61, 10.36, 10.28], [-0.78, 3.02, 9.9], [-3.74, 4.62, 10.71], [-0.2, 14.29, 11.77], [-2.0, 7.09, 11.78], [1.58, 8.38, 11.89], [3.69, 9.69, 12.43], [1.7, 10.81, 12.58], [-0.31, 0.73, 12.73], [-5.36, 6.32, 12.74], [-1.84, 4.3, 13.9], [-0.84, 6.61, 14.01], [-6.54, 7.54, 14.37], [-0.42, 12.7, 15.06], [-2.91, 7.46, 15.15], [-4.38, 4.44, 15.84], [-1.94, 5.37, 16.2], [-0.93, 7.68, 16.3], [-5.57, 5.66, 17.47], [-1.91, 3.07, 17.47], [3.14, 9.33, 17.67], [1.17, 10.5, 17.69], [3.24, 11.78, 18.32], [-0.73, 4.9, 18.38], [-3.15, 5.89, 18.44], [-7.22, 7.55, 19.82], [6.66, 8.54, 19.87], [2.14, 9.84, 19.93], [4.21, 11.12, 20.56], [2.24, 12.29, 20.58], [-0.31, 10.37, 20.78], [-4.8, 7.78, 20.79], [-1.28, 5.75, 21.95], [-8.43, 8.07, 22.06], [2.17, 9.0, 22.42], [0.14, 14.16, 23.1], [5.8, 8.91, 23.2], [-3.83, 5.9, 23.88], [-1.38, 6.83, 24.25], [-0.38, 9.14, 24.35], [-5.0, 7.17, 25.48], [-1.4, 4.53, 25.47], [3.5, 10.89, 25.63], [1.54, 12.07, 25.91], [-3.86, 5.09, 26.36], [-0.73, 14.53, 26.45], [-2.61, 7.37, 26.48], [1.41, 8.89, 27.53], [-0.76, 2.23, 28.07], [2.73, 11.24, 28.0], [-2.81, 4.41, 28.54], [-4.8, 5.56, 28.66], [0.52, 11.77, 29.45], [4.22, 9.24, 28.43], [-1.36, 7.96, 30.24], [0.6, 9.31, 29.6], [3.06, 10.04, 30.27], [-0.01, 15.24, 30.35], [-4.27, 8.96, 48.43], [-5.04, 11.05, 48.94], [-4.98, 5.27, 47.1], [-5.52, 7.6, 47.04], [-4.53, 8.67, 45.16], [-2.16, 8.29, 45.2], [-4.09, 12.07, 43.34], [-5.53, 7.6, 43.34], [-4.54, 8.66, 41.49], [-5.08, 11.01, 41.49], [-4.99, 5.26, 39.64], [-5.53, 7.6, 39.64], [-4.54, 8.66, 37.79], [-2.18, 8.28, 37.79], [-5.0, 5.29, 35.97], [-5.55, 7.62, 35.97], [-4.45, 8.69, 34.18], [-2.15, 8.25, 34.17], [-4.61, 5.46, 32.74], [-5.23, 7.6, 32.34], [-0.48, 13.05, 48.43], [-1.24, 15.14, 48.94], [-1.18, 9.36, 47.1], [-1.72, 11.69, 47.04], [-0.73, 12.76, 45.16], [1.64, 12.38, 45.2], [-7.89, 7.98, 43.34], [-1.73, 11.69, 43.34], [-0.74, 12.75, 41.49], [-1.28, 15.1, 41.49], [-1.19, 9.35, 39.64], [-1.73, 11.69, 39.64], [-0.74, 12.75, 37.79], [1.62, 12.37, 37.79], [-1.14, 9.36, 35.97], [-1.72, 11.68, 35.94], [-0.81, 12.71, 33.99], [1.6, 12.41, 34.09], [-1.23, 9.49, 32.45], [-1.81, 11.71, 32.16], [1.53, 3.5, 48.43], [0.77, 5.6, 48.94], [-7.88, 7.99, 47.1], [0.28, 2.15, 47.04], [1.27, 3.22, 45.16], [-5.06, 11.02, 45.2], [1.71, 6.62, 43.34], [0.28, 2.15, 43.34], [1.26, 3.21, 41.49], [0.73, 5.56, 41.49], [-7.89, 7.98, 39.64], [0.28, 2.15, 39.64], [1.26, 3.21, 37.79], [-5.08, 11.01, 37.79], [-7.91, 8.0, 35.95], [0.28, 2.17, 35.88], [1.3, 3.24, 34.01], [-5.08, 11.01, 34.11], [-7.54, 7.91, 32.61], [0.29, 2.0, 32.16], [5.33, 7.59, 48.43], [4.56, 9.69, 48.94], [-4.08, 12.08, 47.1], [4.08, 6.24, 47.04], [5.07, 7.31, 45.16], [-1.27, 15.11, 45.2], [-2.09, 2.53, 43.34], [4.08, 6.24, 43.34], [5.06, 7.3, 41.49], [4.52, 9.64, 41.49], [-4.09, 12.07, 39.64], [4.08, 6.24, 39.64], [5.06, 7.3, 37.79], [-1.28, 15.1, 37.79], [-4.08, 12.09, 35.96], [4.09, 6.24, 35.93], [5.02, 7.26, 33.98], [-1.31, 15.06, 34.13], [-3.98, 12.32, 32.53], [4.02, 6.29, 32.14], [-1.37, 6.23, 48.43], [-2.14, 8.32, 48.94], [-2.08, 2.54, 47.1], [-2.62, 4.88, 47.04], [-1.63, 5.95, 45.16], [0.74, 5.57, 45.2], [-1.19, 9.35, 43.34], [-2.62, 4.87, 43.34], [-1.64, 5.94, 41.49], [-2.18, 8.28, 41.49], [-2.09, 2.53, 39.64], [-2.62, 4.87, 39.64], [-1.64, 5.94, 37.79], [0.73, 5.56, 37.79], [-2.09, 2.54, 35.95], [-2.63, 4.88, 35.93], [-1.6, 5.91, 34.04], [0.74, 5.55, 34.06], [-1.91, 2.71, 32.59], [-2.49, 4.86, 32.16], [2.43, 10.32, 48.43], [1.66, 12.41, 48.94], [1.72, 6.63, 47.1], [1.18, 8.97, 47.04], [2.17, 10.03, 45.16], [4.54, 9.66, 45.2], [-4.99, 5.26, 43.34], [1.17, 8.96, 43.34], [2.16, 10.03, 41.49], [1.62, 12.37, 41.49], [1.71, 6.62, 39.64], [1.17, 8.96, 39.64], [2.16, 10.03, 37.79], [4.52, 9.64, 37.79], [1.73, 6.6, 35.93], [1.21, 8.96, 35.94], [2.18, 10.14, 34.12], [4.52, 9.62, 34.08], [1.75, 6.86, 32.38], [1.05, 9.15, 32.37]], "largest_force_eV_per_A": 0.058}, "notes_on_the_results": {"warnings": ["Alone, the slab of V₂Se₉ carries a field, by which its bare levels were moved 0.14 eV.", "Alone, the slab of V₂Se₉ has states deep in its gap, as a face that isn't fully reconstructed does. Its bare levels, the dipole and the work may therefore be far from a real surface's, and so may the line-up where the crystals hardly bond.", "The joined cell has next to no gap in r²SCAN, so the offsets depend on how the states there are filled.", "The joined cell has rearranged, moving an atom of Se in V₂Se₉ by 1.3 Å, and another search could end elsewhere."]}, "run_times": ["structure search with the learned potential PET-MAD and D3 (252 atoms): 328 s on 16 vCPUs (Intel Xeon).", "r²SCAN+rVV10 potentials and edges of a bulk crystal in our DFT code, 2 runs (2 to 22 atoms): 4 to 25 s each on 16 vCPUs (AMD EPYC, Intel Xeon).", "HSE06 band edges of a bulk crystal in our DFT code (22 atoms): 12 s on 60 vCPUs (AMD EPYC).", "HSE06 band edges of a bulk crystal in our DFT code (2 atoms): 9 s on 16 vCPUs (Intel Xeon).", "r²SCAN+rVV10 relaxation of a slab in our DFT code, 4 runs (120 to 252 atoms): 136 to 4,202 s each on 16 vCPUs (Intel Xeon).", "r²SCAN+rVV10 single point of a slab in our DFT code, 3 runs (120 to 252 atoms): 71 to 406 s each on 16 vCPUs (AMD EPYC, Intel Xeon)."]}